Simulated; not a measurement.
{"material": "P-3m1 Nd₂O₂Se(01-11) on F-43m AlP(110)", "family": "junctions of semiconductors and insulators", "design": {"substrate": "AlP", "film": "Nd2O2Se", "fit": 1}, "method": "One abrupt interface between two stoichiometric slabs in vacuum, at 0 K, with the film strained to the substrate. Indices are on the axes of each space group's standard setting. Each crystal was relaxed beforehand in r²SCAN+rVV10 in VASP. The learned potential PET-MAD ranked its faces and endings, and with D3 chose the arrangement, and but for magnetic metals and some other magnets set the film's thinning and inner displacements and each slab's far face, which DFT holds as they are. r²SCAN+rVV10 in our DFT code (PAW, 480 eV, dipole correction) relaxed up to 6 Å on each side of the interface, and the same atoms of each slab alone, for up to three pairs of endings. The values are those of the pair with the highest work of separation less the cost of its two cuts, which is the potential's less what the bare slabs gain in DFT. Band edges are those of the unstrained bulk crystals in HSE06, plus any spin–orbit shift from r²SCAN in VASP, lined up by the atoms' potentials in each slab's middle, and followed to the interface along any field there.", "check_against_measurements": {"summary": "The valence offsets were compared with published measurements on 103 pairs, whatever face was measured, and the conduction offsets on 40, many of them derived from measured gaps. They were 0.91 and 0.93 eV off (root mean square). Half of the valence offsets were within 0.38 eV, but 19 missed by over 1 eV, and the worst by 3.9 eV. Sorted afterwards, those with a face that is said to be made neutral by a partly filled plane, or with a warning of a field, did no better than predicting no change, and those with a gap of over 6 eV were about 1.2 eV off. The work and the dipole are unchecked. About a fifth of the library was added after this comparison: most of its magnets, ordered alloys and semimetals, every crystal of over 24 atoms, and those with Pr, Nd or a noble gas.", "properties": {"valence offset": {"bar": "missed, with a mean error in a change of 0.92 eV, against a bar of 0.35 and 1.76 for predicting no change", "least_change_taken_as_resolved": "0.95 eV"}, "conduction offset": {"bar": "missed, with a mean error in a change of 0.70 eV, against a bar of 0.35 and 1.42 for predicting no change", "least_change_taken_as_resolved": "0.95 eV"}}}, "known_limit": "Our DFT code often warns that a k-mesh, which is shifted off Γ, lacks the crystal's symmetry. For 107 bulk crystals with that warning, the HSE06 gaps were within 0.1 eV of VASP's. Its effect on the slabs is untested.", "warnings": ["The 4f electrons of Nd are held in the core, as for a trivalent atom, by pslibrary's PAW files with an added f projector that was set by agreement with VASP.", "In real Nd₂O₂Se, 4f levels can lie inside this gap, which may then be narrower, and neither code has them.", "Nothing tests how far the two crystals would react in time, or whether this interface could be grown. Other faces, endings or oxygen contents can give very different values."], "substrate": {"formula": "AlP", "space_group": "F-43m", "lattice_lengths_A": [5.464, 5.464, 5.464], "face": "(110)", "cells_in_the_ending": 1, "outer_planes_before_relaxing": "AlP, AlP at 1.9 Å", "on_the_relaxed_bare_face": "each element's outermost atom lies at a depth of 0.0 Å for P and 0.6 Å for Al", "hse06_gap_eV": 2.27, "r2scan_rvv10_gap_without_spin_orbit_coupling_eV": 1.86, "spin_orbit_coupling_included": false, "bare_ionisation_energy_eV": 6.29, "bare_electron_affinity_eV": 4.02}, "film": {"formula": "Nd2O2Se", "space_group": "P-3m1", "lattice_lengths_A": [3.991, 3.991, 7.023], "face": "(01-11)", "cells_in_the_ending": 1, "outer_planes_before_relaxing": "O, Nd₂Se at 0.9 Å, O at 1.8 Å", "on_the_relaxed_bare_face": "each element's outermost atom lies at a depth of 0.0 Å for O, 0.6 Å for Se and 0.6 Å for Nd", "note": "The lattice lengths are the unstrained crystal's, and the bare levels the strained film's.", "hse06_gap_eV": 2.98, "r2scan_rvv10_gap_without_spin_orbit_coupling_eV": 2.46, "spin_orbit_coupling_included": true, "bare_ionisation_energy_eV": 5.18, "bare_electron_affinity_eV": 2.19}, "fit": "2 cells of Nd₂O₂Se(01-11) on 3 of AlP(110), with [2-1-10] along [1-10], in 63.3 Å² and 120 atoms; the film is strained by +4.7% and −3.2% in the plane and −0.2% along its normal", "values": {"valence_offset_eV": -0.37, "conduction_offset_eV": 0.35, "work_of_separation_J_per_m2": 0.9, "shortest_distance_across_A": 1.79, "interface_dipole_eV": -1.48, "alignment": "straddling (type I), with the lower conduction edge in AlP and the higher valence edge in AlP"}, "standard_errors": {}, "definitions": {"valence_offset_eV": "The film's valence edge less the substrate's.", "conduction_offset_eV": "The film's conduction edge less the substrate's.", "work_of_separation_J_per_m2": "The energy to part the interface into two relaxed slabs, with the film still strained.", "shortest_distance_across_A": "The shortest distance between an atom of the substrate and one of the film.", "interface_dipole_eV": "How far joining raises the film's levels against the substrate's, from where a common vacuum level puts them."}, "search": ["the learned potential PET-MAD, with D3's dispersion, relaxed 32 placings, and has a work of separation of 0.88 J/m² for this one", "AlP ends, before relaxing and in one cell of its face, in AlP, AlP at 1.9 Å", "Nd₂O₂Se ends, before relaxing and in one cell of its face, in O, Nd₂Se at 0.9 Å, O at 1.8 Å", "the potential has no spin, and was given La in place of Nd"], "other_endings": [], "bonding": "shortest distance across 1.79 Å (O–Al, the film's atom first); contacts within 1.17 times their covalent radii and 0.7 Å of both atoms' shortest: O–Al 1.6 per nm² at 1.79 Å, Se–Al 1.6 per nm² at 2.56 Å, Nd–P 6.3 per nm² at 2.96–3.57 Å", "structure": {"cell_A": [[3.863, 0.0, 0.0], [0.0, 16.391, 0.0], [0.0, 0.0, 50.4]], "symbols": "Al P Al P Al P Al P Al P Al P Al P Al P Al P Al P Al P Al P Al P Al P Al P Al P Al P Al P Al P Al P Al P Al P Al P Al P Al P Al P Al P Al P Al P Al P O Nd Se Nd O O Nd Se Nd O O Nd Se Nd O O Nd Se Nd O O Nd Se Nd O O Nd Se Nd O O Nd Se Nd O O Nd Se Nd O O Nd Se Nd O O Nd Se Nd O O Nd Se Nd O O Nd Se Nd O", "substrate_atoms": 60, "positions_from_the_learned_potential_A": [[1.93, 2.33, 7.33], [3.86, 1.22, 6.73], [3.86, 0.0, 8.75], [1.93, 4.1, 8.84], [1.93, 2.72, 10.78], [0.0, 1.34, 10.74], [0.0, 0.0, 12.69], [1.93, 4.1, 12.69], [1.93, 2.73, 14.62], [0.0, 1.37, 14.62], [0.0, 0.0, 16.55], [1.93, 4.1, 16.55], [1.93, 2.73, 18.48], [0.0, 1.37, 18.48], [0.02, 16.36, 20.36], [1.92, 4.11, 20.38], [2.06, 2.77, 22.31], [0.1, 1.39, 22.25], [3.73, 16.02, 23.68], [2.36, 4.1, 24.14], [1.93, 7.79, 7.33], [3.86, 6.69, 6.73], [3.86, 5.47, 8.75], [1.93, 9.56, 8.84], [1.93, 8.18, 10.78], [0.0, 6.81, 10.74], [0.0, 5.46, 12.69], [1.93, 9.56, 12.69], [1.93, 8.2, 14.62], [0.0, 6.83, 14.62], [0.0, 5.46, 16.55], [1.93, 9.56, 16.55], [1.93, 8.2, 18.48], [0.0, 6.83, 18.48], [3.86, 5.48, 20.43], [1.93, 9.58, 20.41], [1.93, 8.2, 22.34], [0.04, 6.86, 22.34], [0.46, 5.42, 24.18], [1.65, 9.37, 24.34], [1.93, 13.25, 7.33], [3.86, 12.15, 6.73], [3.86, 10.93, 8.75], [1.93, 15.03, 8.84], [1.93, 13.64, 10.78], [0.0, 12.27, 10.74], [0.0, 10.93, 12.69], [1.93, 15.02, 12.69], [1.93, 13.66, 14.62], [0.0, 12.29, 14.62], [0.0, 10.93, 16.55], [1.93, 15.02, 16.55], [1.93, 13.66, 18.48], [0.0, 12.29, 18.48], [3.85, 10.94, 20.43], [1.94, 14.98, 20.44], [1.82, 13.63, 22.41], [3.74, 12.26, 22.44], [3.56, 10.73, 24.27], [1.79, 14.96, 24.41], [3.2, 1.35, 43.67], [1.26, 0.22, 43.07], [1.26, 5.9, 43.08], [3.19, 3.49, 42.71], [1.26, 2.42, 41.89], [1.27, 16.11, 40.72], [3.2, 14.96, 39.92], [3.19, 4.34, 39.77], [1.26, 1.91, 39.59], [3.19, 0.77, 38.8], [3.2, 14.49, 37.52], [3.2, 5.13, 36.72], [1.26, 2.73, 36.6], [3.19, 0.33, 36.49], [1.26, 15.56, 35.7], [3.2, 4.69, 34.42], [1.27, 3.53, 33.62], [3.2, 1.13, 33.51], [1.26, 15.12, 33.4], [1.26, 5.77, 32.6], [1.24, 3.16, 31.28], [3.17, 1.99, 30.53], [1.27, 15.95, 30.43], [1.22, 5.32, 30.18], [3.15, 4.23, 29.39], [3.14, 1.41, 28.31], [1.25, 0.35, 27.47], [3.31, 14.41, 27.4], [3.06, 3.55, 27.01], [1.13, 2.43, 26.6], [1.26, 9.54, 43.67], [3.2, 8.42, 43.07], [3.2, 14.1, 43.08], [1.26, 11.68, 42.71], [3.2, 10.61, 41.89], [3.2, 7.91, 40.72], [1.26, 6.76, 39.92], [1.26, 12.54, 39.77], [3.19, 10.1, 39.59], [1.26, 8.97, 38.8], [1.27, 6.29, 37.52], [1.27, 13.33, 36.72], [3.2, 10.92, 36.6], [1.26, 8.53, 36.49], [3.19, 7.37, 35.7], [1.27, 12.89, 34.42], [3.2, 11.73, 33.62], [1.26, 9.33, 33.51], [3.19, 6.93, 33.4], [3.19, 13.97, 32.6], [3.23, 11.28, 31.25], [1.29, 10.18, 30.37], [3.18, 7.77, 30.08], [3.24, 13.51, 30.26], [1.32, 12.37, 29.38], [1.34, 9.86, 27.89], [3.25, 8.78, 27.0], [0.92, 6.23, 26.56], [1.44, 12.18, 27.0], [3.42, 11.28, 25.97]], "relaxed_positions_A": [[1.93, 2.33, 7.33], [3.86, 1.22, 6.73], [3.86, 0.0, 8.75], [1.93, 4.1, 8.84], [1.93, 2.72, 10.78], [0.0, 1.34, 10.74], [0.0, 0.0, 12.69], [1.93, 4.1, 12.69], [1.93, 2.73, 14.62], [0.0, 1.37, 14.62], [0.0, 0.0, 16.55], [1.93, 4.1, 16.55], [1.93, 2.73, 18.48], [0.0, 1.37, 18.48], [0.02, 16.37, 20.38], [1.93, 4.11, 20.39], [2.07, 2.8, 22.35], [0.1, 1.42, 22.27], [3.72, 16.03, 23.7], [2.37, 4.14, 24.19], [1.93, 7.79, 7.33], [3.86, 6.69, 6.73], [3.86, 5.47, 8.75], [1.93, 9.56, 8.84], [1.93, 8.18, 10.78], [0.0, 6.81, 10.74], [0.0, 5.46, 12.69], [1.93, 9.56, 12.69], [1.93, 8.2, 14.62], [0.0, 6.83, 14.62], [0.0, 5.46, 16.55], [1.93, 9.56, 16.55], [1.93, 8.2, 18.48], [0.0, 6.83, 18.48], [3.86, 5.48, 20.44], [1.93, 9.58, 20.43], [1.94, 8.21, 22.37], [0.04, 6.87, 22.37], [0.45, 5.46, 24.24], [1.65, 9.36, 24.4], [1.93, 13.25, 7.33], [3.86, 12.15, 6.73], [3.86, 10.93, 8.75], [1.93, 15.03, 8.84], [1.93, 13.64, 10.78], [0.0, 12.27, 10.74], [0.0, 10.93, 12.69], [1.93, 15.02, 12.69], [1.93, 13.66, 14.62], [0.0, 12.29, 14.62], [0.0, 10.93, 16.55], [1.93, 15.02, 16.55], [1.93, 13.66, 18.48], [0.0, 12.29, 18.48], [3.85, 10.94, 20.44], [1.94, 14.98, 20.45], [1.81, 13.62, 22.42], [3.74, 12.25, 22.47], [3.56, 10.73, 24.32], [1.77, 14.96, 24.41], [3.19, 1.36, 43.5], [1.26, 0.23, 42.89], [1.26, 5.91, 42.9], [3.19, 3.49, 42.53], [1.26, 2.42, 41.71], [1.26, 16.12, 40.54], [3.19, 14.97, 39.74], [3.19, 4.35, 39.59], [1.26, 1.91, 39.41], [3.19, 0.78, 38.62], [3.2, 14.49, 37.34], [3.2, 5.14, 36.54], [1.26, 2.74, 36.43], [3.19, 0.34, 36.31], [1.26, 15.57, 35.52], [3.2, 4.7, 34.24], [1.27, 3.54, 33.45], [3.19, 1.14, 33.33], [1.26, 15.13, 33.22], [1.26, 5.78, 32.42], [1.23, 3.14, 31.15], [3.16, 2.01, 30.43], [1.27, 15.95, 30.35], [1.21, 5.3, 30.06], [3.13, 4.22, 29.29], [3.16, 1.38, 28.25], [1.26, 0.31, 27.48], [3.32, 14.39, 27.33], [3.09, 3.46, 26.98], [1.15, 2.36, 26.57], [1.26, 9.55, 43.5], [3.19, 8.43, 42.89], [3.19, 14.1, 42.9], [1.26, 11.69, 42.53], [3.19, 10.62, 41.71], [3.19, 7.92, 40.54], [1.26, 6.77, 39.74], [1.26, 12.55, 39.59], [3.19, 10.11, 39.41], [1.26, 8.97, 38.62], [1.26, 6.3, 37.34], [1.27, 13.34, 36.54], [3.19, 10.93, 36.43], [1.26, 8.54, 36.31], [3.19, 7.38, 35.52], [1.26, 12.9, 34.24], [3.2, 11.74, 33.45], [1.26, 9.33, 33.33], [3.19, 6.94, 33.22], [3.19, 13.97, 32.42], [3.23, 11.26, 31.14], [1.3, 10.19, 30.3], [3.19, 7.76, 30.03], [3.25, 13.5, 30.15], [1.33, 12.38, 29.34], [1.35, 9.86, 27.9], [3.26, 8.79, 27.0], [0.9, 6.22, 26.64], [1.44, 12.15, 27.01], [3.41, 11.27, 26.03]], "largest_force_eV_per_A": 0.04}, "run_times": ["structure search with the learned potential PET-MAD and D3 (120 atoms): 329 s on 16 vCPUs (AMD EPYC).", "r²SCAN+rVV10 potentials and edges of a bulk crystal in our DFT code, 2 runs (2 to 5 atoms): 5 to 12 s each on 16 vCPUs (AMD EPYC).", "HSE06 band edges of a bulk crystal in our DFT code (2 atoms): 4 s on 16 vCPUs (AMD EPYC).", "HSE06 band edges of a bulk crystal in our DFT code (5 atoms): 28 s on 16 vCPUs (AMD EPYC).", "r²SCAN+rVV10 relaxation of a slab in our DFT code, 3 runs (60 to 120 atoms): 45 to 266 s each on 16 vCPUs (Intel Xeon).", "r²SCAN+rVV10 single point of a slab in our DFT code, 3 runs (60 to 120 atoms): 16 to 140 s each on 16 vCPUs (AMD EPYC, Intel Xeon)."]}